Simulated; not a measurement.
{"material": "P-3m1 Ta₂C(01-11) on Fm-3m CaF₂(110)", "family": "metals on semiconductors and insulators", "design": {"substrate": "CaF2", "film": "Ta2C", "fit": 1}, "method": "One abrupt interface between two stoichiometric slabs in vacuum, at 0 K, with the film strained to the substrate. Indices are on the axes of each space group's standard setting. Each crystal was relaxed beforehand in r²SCAN+rVV10 in VASP. The learned potential PET-MAD ranked its faces and endings, and with D3 chose the arrangement, and but for magnetic metals and some other magnets set the film's thinning and inner displacements and each slab's far face, which DFT holds as they are. r²SCAN+rVV10 in our DFT code (PAW, 480 eV, dipole correction) relaxed up to 6 Å on each side of the interface, and the same atoms of each slab alone, for up to three pairs of endings. The values are those of the pair with the highest work of separation less the cost of its two cuts, which is the potential's less what the bare slabs gain in DFT. Band edges are those of the unstrained bulk crystals in HSE06, plus any spin–orbit shift from r²SCAN in VASP, lined up by the atoms' potentials in each slab's middle, and followed to the interface along any field there.", "check_against_measurements": {"summary": "The barriers were compared with published measurements on 249 pairs, whatever face was measured and with a pair's two barriers related by its measured gap, and were 0.45 eV off for electrons and 0.53 for holes (root mean square), with the largest misses on wide gaps. Their differences between two substrates under one metal beat predicting none, though for electrons only narrowly without the gaps of over 5 eV, but those between two metals on one substrate didn't: they were 0.44 eV off against 0.38, though 70% of those measured at 0.2 eV or more had the right sign. The works were compared with those of 62 pairs, mostly from liquid drops on ceramics or glass and then raised by 28% (the median by which the solid metals' calculated surface energies exceed their liquids' measured surface tensions), and were 0.76 J/m² too high on average, most of all on nitrides, SiC and diamond, and their differences were worse than predicting none (1.04 against 0.54 J/m²). The dipole is unchecked. Where two metals' barriers were calculated to differ by 0.65 eV or more, the measured difference was typically a third of that, so a ranking of metals is the calculation's, and may not hold in real contacts. The 25 electron barriers that were calculated at 0.6 eV or less, with 1.5 eV or more for holes, were 0.5 eV too low on average. About a fifth of the library was added after this comparison: most of its magnets, ordered alloys and semimetals, every crystal of over 24 atoms, and those with Pr, Nd or a noble gas. Eleven electron barriers with those metals, seven of them Cr's, were then 0.77 eV off, or 0.43 without Cr on BN, which was 2.2 eV too low. Three more were stopped unfinished.", "properties": {"electron barrier": {"bar": "missed, with an error in a change of substrate of 0.63 eV, against a bar of 0.40 and 1.31 for predicting no change", "least_change_taken_as_resolved": "0.65 eV"}, "hole barrier": {"bar": "missed, with an error in a change of substrate of 0.80 eV, against a bar of 0.40 and 1.71 for predicting no change", "least_change_taken_as_resolved": "0.8 eV"}}, "failed": {"a barrier's change between two metals on one substrate": "an error of 0.44 eV, against a bar of 0.40 and 0.38 for predicting no change", "work of separation": "an error in a change of 1.04 J/m², against a bar of 0.45 and 0.54 for predicting no change"}}, "known_limit": "Against measurements of liquid metals on crystals with a gap, this method's works of separation did worse than predicting no change. They are those of ideal, clean faces, and can be many times the measured ones, above all on diamond, SiC and nitrides. Our DFT code often warns that a k-mesh, which is shifted off Γ, lacks the crystal's symmetry. For 107 bulk crystals with that warning, the HSE06 gaps were within 0.1 eV of VASP's. Its effect on the slabs is untested.", "warnings": ["Nothing tests how far the two crystals would react in time, or whether this interface could be grown. Other faces, endings or oxygen contents can give very different values."], "substrate": {"formula": "CaF2", "space_group": "Fm-3m", "lattice_lengths_A": [5.427, 5.427, 5.427], "face": "(110)", "cells_in_the_ending": 1, "outer_planes_before_relaxing": "CaF₂, CaF₂ at 1.9 Å", "on_the_relaxed_bare_face": "each element's outermost atom lies at a depth of 0.0 Å for F and 0.2 Å for Ca", "hse06_gap_eV": 9.49, "r2scan_rvv10_gap_without_spin_orbit_coupling_eV": 7.94, "spin_orbit_coupling_included": false, "bare_ionisation_energy_eV": 8.78, "bare_electron_affinity_eV": -0.71}, "film": {"formula": "Ta2C", "space_group": "P-3m1", "lattice_lengths_A": [3.103, 3.103, 4.935], "face": "(01-11)", "cells_in_the_ending": 1, "outer_planes_before_relaxing": "TaC, Ta at 0.4 Å, TaC at 2.5 Å, Ta at 2.7 Å", "on_the_relaxed_bare_face": "each element's outermost atom lies at a depth of 0.0 Å for C and 0.0 Å for Ta", "note": "The lattice lengths are the unstrained crystal's, and the bare levels the strained film's.", "bare_work_function_eV": 4.5}, "fit": "5 cells of Ta₂C(01-11) on 4 of CaF₂(110), with [5-4-13] along [1-1-1], in 83.3 Å² and 195 atoms; the film is strained by −1.1% and −3.4% in the plane and +2.0% along its normal", "values": {"electron_barrier_eV": 2.82, "hole_barrier_eV": 6.67, "work_of_separation_J_per_m2": 1.01, "shortest_distance_across_A": 2.07, "interface_dipole_eV": 2.39}, "standard_errors": {}, "definitions": {"electron_barrier_eV": "The substrate's conduction edge less the Fermi level.", "hole_barrier_eV": "The Fermi level less the substrate's valence edge.", "work_of_separation_J_per_m2": "The energy to part the interface into two relaxed slabs, with the film still strained.", "shortest_distance_across_A": "The shortest distance between an atom of the substrate and one of the film.", "interface_dipole_eV": "How far joining raises the film's levels against the substrate's, from where a common vacuum level puts them."}, "search": ["the learned potential PET-MAD, with D3's dispersion, relaxed 32 placings, and has a work of separation of 1.50 J/m² for this one", "CaF₂ ends, before relaxing and in one cell of its face, in CaF₂, CaF₂ at 1.9 Å", "Ta₂C ends, before relaxing and in one cell of its face, in TaC, Ta at 0.4 Å, TaC at 2.5 Å, Ta at 2.7 Å"], "other_endings": [], "bonding": "shortest distance across 2.07 Å (Ta–F, the film's atom first); contacts within 1.17 times their covalent radii and 0.7 Å of both atoms' shortest: Ta–F 4.8 per nm² at 2.07–2.20 Å, Ta–Ca 7.2 per nm² at 3.34–3.49 Å", "structure": {"cell_A": [[7.675, 5.427, 0.0], [-7.675, 5.427, 0.0], [0.0, 0.0, 43.2]], "symbols": "Ca F F Ca F F Ca F F Ca F F Ca F F Ca F F Ca F F Ca F F Ca F F Ca F F Ca F F Ca F F Ca F F Ca F F Ca F F Ca F F Ca F F Ca F F Ca F F Ca F F Ca F F Ca F F Ca F F Ca F F Ca F F Ca F F Ca F F Ca F F Ca F F Ca F F Ca F F Ca F F Ca F F Ca F F Ca F F Ca F F Ca F F Ca F F Ca F F Ca F F Ta C Ta Ta C Ta Ta C Ta Ta C Ta Ta C Ta Ta C Ta Ta C Ta Ta C Ta Ta C Ta Ta C Ta Ta C Ta Ta C Ta Ta C Ta Ta C Ta Ta C Ta Ta C Ta Ta C Ta Ta C Ta Ta C Ta Ta C Ta Ta C Ta Ta C Ta Ta C Ta Ta C Ta Ta C Ta", "substrate_atoms": 120, "positions_from_the_learned_potential_A": [[-1.92, 8.14, 6.83], [3.84, 4.0, 6.65], [-3.83, 6.85, 6.64], [-3.84, 5.43, 8.5], [-1.92, 6.78, 8.61], [5.76, 4.08, 8.61], [-1.92, 8.14, 10.52], [3.84, 4.07, 10.49], [-3.84, 6.78, 10.49], [-3.84, 5.43, 12.42], [-1.92, 6.78, 12.42], [5.76, 4.07, 12.42], [-1.92, 8.14, 14.34], [3.84, 4.07, 14.34], [-3.84, 6.78, 14.34], [-3.84, 5.43, 16.26], [-1.92, 6.78, 16.26], [5.76, 4.07, 16.26], [-1.92, 8.14, 18.17], [3.84, 4.07, 18.17], [-3.84, 6.78, 18.17], [-3.85, 5.42, 20.04], [-1.92, 6.77, 20.11], [-1.91, 9.48, 20.15], [-1.92, 8.08, 22.0], [3.9, 4.1, 22.12], [-3.84, 6.82, 21.96], [-3.95, 5.54, 23.87], [-1.97, 6.56, 23.82], [-1.7, 9.32, 24.42], [1.92, 2.71, 6.83], [0.0, 4.0, 6.65], [0.0, 1.43, 6.64], [-7.67, 5.43, 8.5], [-5.75, 6.78, 8.61], [1.92, 4.08, 8.61], [1.92, 2.71, 10.52], [0.0, 4.07, 10.49], [0.0, 1.35, 10.49], [0.0, 0.0, 12.42], [1.92, 1.36, 12.42], [1.92, 4.07, 12.42], [1.92, 2.71, 14.34], [-0.0, 4.07, 14.34], [0.0, 1.36, 14.34], [-0.0, 0.0, 16.26], [-5.76, 6.78, 16.26], [1.92, 4.07, 16.26], [1.92, 2.71, 18.17], [-0.0, 4.07, 18.17], [-0.0, 1.36, 18.17], [7.67, 5.43, 20.03], [-5.74, 6.78, 20.1], [1.87, 4.08, 20.21], [1.93, 2.67, 22.02], [-0.0, 3.99, 22.53], [0.0, 1.37, 21.91], [-0.0, 0.06, 23.84], [-5.82, 6.66, 23.78], [2.9, 3.65, 24.53], [1.92, 8.14, 6.83], [0.0, 9.43, 6.65], [0.0, 6.85, 6.64], [0.0, 5.43, 8.5], [1.92, 6.78, 8.61], [-5.75, 4.08, 8.61], [1.92, 8.14, 10.52], [0.0, 9.5, 10.49], [0.0, 6.78, 10.49], [-0.0, 5.43, 12.42], [1.92, 6.78, 12.42], [-5.76, 4.07, 12.42], [1.92, 8.14, 14.34], [-0.0, 9.5, 14.34], [-0.0, 6.78, 14.34], [0.0, 5.43, 16.26], [1.92, 6.78, 16.26], [-5.76, 4.07, 16.26], [1.92, 8.14, 18.17], [-0.0, 9.5, 18.17], [-0.0, 6.78, 18.17], [-0.0, 5.46, 20.02], [1.91, 6.77, 20.11], [1.91, 9.48, 20.15], [1.92, 8.08, 22.01], [-0.0, 9.46, 22.13], [0.0, 6.76, 22.01], [0.0, 5.65, 24.04], [1.98, 6.56, 23.81], [1.69, 9.31, 24.42], [-1.92, 2.71, 6.83], [-3.83, 4.0, 6.65], [3.84, 6.85, 6.64], [3.84, 5.43, 8.5], [5.76, 6.78, 8.61], [-1.92, 4.08, 8.61], [-1.92, 2.71, 10.52], [-3.84, 4.07, 10.49], [3.84, 6.78, 10.49], [3.84, 5.43, 12.42], [-1.92, 1.36, 12.42], [-1.92, 4.07, 12.42], [-1.92, 2.71, 14.34], [-3.84, 4.07, 14.34], [3.84, 6.78, 14.34], [3.84, 5.43, 16.26], [5.76, 6.78, 16.26], [-1.92, 4.07, 16.26], [-1.92, 2.71, 18.17], [-3.84, 4.07, 18.17], [3.84, 6.78, 18.17], [3.85, 5.42, 20.04], [5.74, 6.78, 20.1], [-1.87, 4.08, 20.22], [-1.93, 2.67, 22.02], [-3.9, 4.1, 22.12], [3.85, 6.82, 21.96], [3.95, 5.54, 23.87], [5.82, 6.67, 23.78], [-2.93, 3.64, 24.53], [-0.01, 6.73, 36.56], [-0.01, 2.73, 36.56], [-1.54, 4.2, 36.21], [-0.01, 2.5, 34.27], [-1.54, 4.01, 34.09], [-0.01, 5.51, 33.86], [-1.54, 3.7, 31.92], [-0.01, 5.21, 31.68], [-1.54, 6.73, 31.44], [-0.01, 4.93, 29.52], [-1.54, 6.44, 29.25], [-1.55, 2.49, 29.1], [-1.55, 6.17, 27.14], [-3.1, 7.61, 26.77], [-0.01, 3.63, 26.89], [3.06, 6.73, 36.56], [3.06, 2.73, 36.56], [1.53, 4.2, 36.21], [3.06, 2.5, 34.27], [1.53, 4.01, 34.09], [3.06, 5.51, 33.86], [1.53, 3.7, 31.92], [3.06, 5.21, 31.68], [1.53, 6.73, 31.44], [3.05, 4.91, 29.51], [1.52, 6.44, 29.25], [1.54, 2.49, 29.1], [1.53, 6.17, 27.14], [-0.01, 7.62, 26.69], [3.0, 3.6, 26.55], [-3.08, 6.73, 36.56], [-3.08, 2.73, 36.56], [-4.61, 4.2, 36.21], [-3.08, 2.5, 34.27], [-4.61, 4.01, 34.09], [-3.08, 5.51, 33.86], [-4.61, 3.7, 31.92], [-3.08, 5.21, 31.68], [-4.61, 6.73, 31.44], [-3.06, 4.91, 29.51], [-4.59, 6.42, 29.28], [3.06, 7.96, 29.02], [-4.62, 6.13, 27.21], [1.51, 2.16, 26.86], [-3.02, 3.6, 26.55], [-1.54, 1.3, 36.56], [-1.54, 8.16, 36.56], [4.6, 4.2, 36.21], [-1.54, 7.93, 34.27], [4.6, 4.01, 34.09], [6.13, 5.51, 33.86], [4.6, 3.7, 31.92], [6.13, 5.21, 31.68], [4.6, 6.73, 31.44], [6.13, 4.89, 29.52], [4.58, 6.42, 29.29], [-3.08, 7.96, 29.02], [4.6, 6.13, 27.21], [3.09, 7.61, 26.77], [-1.57, 9.06, 26.5], [1.53, 1.3, 36.56], [1.53, 8.16, 36.56], [-0.01, 9.63, 36.21], [1.53, 7.93, 34.27], [-0.01, 9.44, 34.09], [-6.15, 5.51, 33.86], [-0.01, 9.13, 31.92], [-6.15, 5.21, 31.68], [-0.01, 1.3, 31.44], [-6.14, 4.89, 29.52], [-0.01, 0.98, 29.3], [-0.01, 7.97, 28.98], [-0.01, 0.68, 27.23], [-1.52, 2.16, 26.86], [1.56, 9.06, 26.5]], "relaxed_positions_A": [[-1.92, 8.14, 6.83], [3.84, 4.0, 6.65], [-3.83, 6.85, 6.64], [-3.84, 5.43, 8.5], [-1.92, 6.78, 8.61], [5.76, 4.08, 8.61], [-1.92, 8.14, 10.52], [3.84, 4.07, 10.49], [-3.84, 6.78, 10.49], [-3.84, 5.43, 12.42], [-1.92, 6.78, 12.42], [5.76, 4.07, 12.42], [-1.92, 8.14, 14.34], [3.84, 4.07, 14.34], [-3.84, 6.78, 14.34], [-3.84, 5.43, 16.26], [-1.92, 6.78, 16.26], [5.76, 4.07, 16.26], [-1.92, 8.14, 18.17], [3.84, 4.07, 18.17], [-3.84, 6.78, 18.17], [-3.85, 5.44, 20.08], [-1.91, 6.77, 20.08], [-1.91, 9.48, 20.1], [-1.93, 8.11, 22.03], [3.9, 4.14, 22.02], [-3.86, 6.86, 21.91], [-3.97, 5.49, 23.85], [-1.99, 6.45, 23.67], [-1.72, 9.22, 24.22], [1.92, 2.71, 6.83], [0.0, 4.0, 6.65], [0.0, 1.43, 6.64], [-7.67, 5.43, 8.5], [-5.75, 6.78, 8.61], [1.92, 4.08, 8.61], [1.92, 2.71, 10.52], [0.0, 4.07, 10.49], [0.0, 1.35, 10.49], [0.0, 0.0, 12.42], [1.92, 1.36, 12.42], [1.92, 4.07, 12.42], [1.92, 2.71, 14.34], [0.0, 4.07, 14.34], [0.0, 1.36, 14.34], [0.0, 0.0, 16.26], [-5.76, 6.78, 16.26], [1.92, 4.07, 16.26], [1.92, 2.71, 18.17], [0.0, 4.07, 18.17], [0.0, 1.36, 18.17], [7.67, 5.44, 20.07], [-5.73, 6.78, 20.05], [1.87, 4.07, 20.16], [1.93, 2.71, 22.04], [-0.0, 4.09, 22.39], [-0.0, 1.47, 21.82], [-0.0, -0.03, 23.85], [-5.85, 6.57, 23.63], [2.87, 3.56, 24.36], [1.92, 8.14, 6.83], [0.0, 9.43, 6.65], [0.0, 6.85, 6.64], [0.0, 5.43, 8.5], [1.92, 6.78, 8.61], [-5.75, 4.08, 8.61], [1.92, 8.14, 10.52], [0.0, 9.5, 10.49], [0.0, 6.78, 10.49], [0.0, 5.43, 12.42], [1.92, 6.78, 12.42], [-5.76, 4.07, 12.42], [1.92, 8.14, 14.34], [0.0, 9.5, 14.34], [0.0, 6.78, 14.34], [0.0, 5.43, 16.26], [1.92, 6.78, 16.26], [-5.76, 4.07, 16.26], [1.92, 8.14, 18.17], [0.0, 9.5, 18.17], [0.0, 6.78, 18.17], [-0.0, 5.45, 20.1], [1.91, 6.77, 20.08], [1.91, 9.48, 20.1], [1.93, 8.11, 22.03], [-0.0, 9.51, 22.02], [-0.0, 6.84, 21.97], [0.0, 5.65, 24.0], [1.99, 6.45, 23.67], [1.71, 9.22, 24.22], [-1.92, 2.71, 6.83], [-3.83, 4.0, 6.65], [3.84, 6.85, 6.64], [3.84, 5.43, 8.5], [5.76, 6.78, 8.61], [-1.92, 4.08, 8.61], [-1.92, 2.71, 10.52], [-3.84, 4.07, 10.49], [3.84, 6.78, 10.49], [3.84, 5.43, 12.42], [-1.92, 1.36, 12.42], [-1.92, 4.07, 12.42], [-1.92, 2.71, 14.34], [-3.84, 4.07, 14.34], [3.84, 6.78, 14.34], [3.84, 5.43, 16.26], [5.76, 6.78, 16.26], [-1.92, 4.07, 16.26], [-1.92, 2.71, 18.17], [-3.84, 4.07, 18.17], [3.84, 6.78, 18.17], [3.85, 5.44, 20.08], [5.73, 6.78, 20.05], [-1.87, 4.07, 20.16], [-1.93, 2.71, 22.04], [-3.9, 4.14, 22.02], [3.85, 6.86, 21.91], [3.97, 5.49, 23.85], [5.85, 6.57, 23.63], [-2.89, 3.56, 24.36], [-0.01, 6.71, 36.45], [-0.01, 2.71, 36.45], [-1.54, 4.18, 36.1], [-0.01, 2.47, 34.16], [-1.54, 3.98, 33.99], [-0.01, 5.48, 33.75], [-1.54, 3.67, 31.81], [-0.01, 5.19, 31.57], [-1.54, 6.7, 31.33], [-0.01, 4.9, 29.42], [-1.53, 6.42, 29.18], [-1.55, 2.47, 28.98], [-1.54, 6.11, 27.05], [-3.11, 7.54, 26.63], [-0.01, 3.57, 26.81], [3.06, 6.71, 36.45], [3.06, 2.71, 36.45], [1.53, 4.18, 36.1], [3.06, 2.47, 34.16], [1.53, 3.98, 33.99], [3.06, 5.48, 33.75], [1.53, 3.67, 31.81], [3.06, 5.19, 31.57], [1.53, 6.7, 31.33], [3.04, 4.88, 29.41], [1.52, 6.42, 29.18], [1.54, 2.47, 28.98], [1.53, 6.11, 27.05], [-0.01, 7.55, 26.55], [3.0, 3.55, 26.43], [-3.08, 6.71, 36.45], [-3.08, 2.71, 36.45], [-4.61, 4.18, 36.1], [-3.08, 2.47, 34.16], [-4.61, 3.98, 33.99], [-3.08, 5.48, 33.75], [-4.61, 3.67, 31.81], [-3.08, 5.19, 31.57], [-4.61, 6.7, 31.33], [-3.05, 4.88, 29.41], [-4.59, 6.39, 29.21], [3.07, 7.94, 28.9], [-4.6, 6.06, 27.11], [1.51, 2.07, 26.72], [-3.02, 3.55, 26.43], [-1.54, 1.28, 36.45], [-1.54, 8.13, 36.45], [4.6, 4.18, 36.1], [-1.54, 7.9, 34.16], [4.6, 3.98, 33.99], [6.13, 5.48, 33.75], [4.6, 3.67, 31.81], [6.13, 5.19, 31.57], [4.6, 6.7, 31.33], [6.12, 4.86, 29.43], [4.58, 6.39, 29.21], [-3.08, 7.94, 28.9], [4.59, 6.06, 27.11], [3.1, 7.54, 26.63], [-1.58, 9.02, 26.4], [1.53, 1.28, 36.45], [1.53, 8.13, 36.45], [-0.01, 9.6, 36.1], [1.53, 7.9, 34.16], [-0.01, 9.41, 33.99], [-6.15, 5.48, 33.75], [-0.01, 9.1, 31.81], [-6.15, 5.19, 31.57], [-0.01, 1.28, 31.33], [-6.14, 4.86, 29.43], [-0.01, 0.96, 29.22], [-0.01, 7.95, 28.86], [-0.01, 0.6, 27.13], [-1.52, 2.07, 26.72], [1.57, 9.02, 26.4]], "largest_force_eV_per_A": 0.075}, "run_times": ["structure search with the learned potential PET-MAD and D3 (195 atoms): 414 s on 16 vCPUs (AMD EPYC).", "r²SCAN+rVV10 potentials and edges of a bulk crystal in our DFT code (3 atoms): 9 s on 16 vCPUs (Intel Xeon).", "HSE06 band edges of a bulk crystal in our DFT code (3 atoms): 5 s on 16 vCPUs (Intel Xeon).", "r²SCAN+rVV10 relaxation of a slab in our DFT code (195 atoms): 2,012 s on 16 vCPUs (Intel Xeon).", "r²SCAN+rVV10 single point of a slab in our DFT code (195 atoms): 247 s on 60 vCPUs (AMD EPYC).", "r²SCAN+rVV10 relaxation of a slab in our DFT code, 2 runs (75 to 120 atoms): 108 to 137 s each on 16 vCPUs (Intel Xeon).", "r²SCAN+rVV10 single point of a slab in our DFT code, 2 runs (75 to 120 atoms): 73 to 233 s each on 16 vCPUs (Intel Xeon)."]}